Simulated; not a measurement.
{"formula": "In4P6N12S", "space_group": "Cm", "property": "Raman spectrum", "method": {"name": "harmonic modes at Γ, from force constants, Born charges and Raman tensors by perturbation theory in r²SCAN, with Placzek's formula for a powder's areas at 532 nm and 300 K, off resonance", "program": "The DFT code, with our own scripts for the modes, their symmetries and their areas", "known_error": "In our tests on 40 insulators, half of 110 measured Raman lines were met within 1.4%, and nine in ten within 7%; the line of largest area was the one that is measured strongest in 8 of 10 crystals (whose spectra we took from memory), and no efficiency was set against a measured one."}, "notes": ["Strongest means of largest area. Widths aren't calculated, and a narrow line may stand taller.", "Only a few kinds of bond are examined in naming a mode's motion, so it may also stretch others.", "Stability away from Γ wasn't calculated."], "caution": "Some of these results are doubtful; see the notes after them.", "structure": {"cell": {"a": 8.761, "b": 11.807, "c": 7.432, "beta": 126.12}, "sites": [["In", "2a", 0, 0, 0], ["In", "2a", 0.2302, 0, 0.534], ["In", "4b", 0.2799, 0.3238, 0.2581], ["P", "4b", 0.0848, 0.3749, 0.4992], ["P", "4b", 0.3357, 0.1283, -0.0034], ["P", "4b", 0.4539, 0.2558, 0.7496], ["N", "2a", 0.2679, 0, 0.9666], ["N", "2a", 0.5191, 0, 0.5138], ["N", "4b", 0.0229, 0.337, 0.249], ["N", "4b", 0.1683, 0.211, 0.9675], ["N", "4b", 0.3134, 0.3643, 0.6621], ["N", "4b", 0.379, 0.1533, 0.8181], ["N", "4b", 0.4609, 0.2173, 0.5388], ["S", "2a", 0.7154, 0, 0.0677]], "relaxed_in": "r²SCAN", "starting_structure": "a guess, made by putting other elements into another crystal's structure, and relaxing or resizing it with learned potentials"}, "values": {"lines_allowed_by_symmetry": 66, "strongest_line_cm-1": 95, "strongest_line_percent_of_area": 23, "strongest_line_efficiency_1e-9_per_cm_per_sr": 1600, "total_efficiency_1e-9_per_cm_per_sr": 7100, "lines": [{"frequency_cm-1": 60, "symmetry": "A′", "area_percent_of_strongest": 13, "kinetic_energy_and_motion": "In 90%"}, {"frequency_cm-1": 75, "symmetry": "A″", "area_percent_of_strongest": 25, "kinetic_energy_and_motion": "In 97%"}, {"frequency_cm-1": 78, "symmetry": "A′", "area_percent_of_strongest": 22, "kinetic_energy_and_motion": "In 91%"}, {"frequency_cm-1": 80, "symmetry": "A″", "area_percent_of_strongest": 3, "kinetic_energy_and_motion": "In 94%"}, {"frequency_cm-1": 94, "symmetry": "A′", "area_percent_of_strongest": 44, "kinetic_energy_and_motion": "In 91%"}, {"frequency_cm-1": 95, "symmetry": "A′", "area_percent_of_strongest": 100, "kinetic_energy_and_motion": "In 72%, S 18%"}, {"frequency_cm-1": 100, "symmetry": "A″", "area_percent_of_strongest": 7, "kinetic_energy_and_motion": "In 89%"}, {"frequency_cm-1": 109, "symmetry": "A″", "area_percent_of_strongest": 12, "kinetic_energy_and_motion": "In 77%"}, {"frequency_cm-1": 116, "symmetry": "A′", "area_percent_of_strongest": 9, "kinetic_energy_and_motion": "In 95%"}, {"frequency_cm-1": 142, "symmetry": "A′", "area_percent_of_strongest": 14, "kinetic_energy_and_motion": "In 38%, N 35%, P 24%"}, {"frequency_cm-1": 153, "symmetry": "A″", "area_percent_of_strongest": 5, "kinetic_energy_and_motion": "In 42%, N 28%, P 26%"}, {"frequency_cm-1": 153, "symmetry": "A′", "area_percent_of_strongest": 4, "kinetic_energy_and_motion": "In 39%, N 29%, P 16%"}, {"frequency_cm-1": 204, "symmetry": "A′", "area_percent_of_strongest": 3, "kinetic_energy_and_motion": "N 40%, S 35%, P 16%"}, {"frequency_cm-1": 214, "symmetry": "A′", "area_percent_of_strongest": "<1", "kinetic_energy_and_motion": "N 73%"}, {"frequency_cm-1": 218, "symmetry": "A″", "area_percent_of_strongest": "<1", "kinetic_energy_and_motion": "N 69%, P 22%"}, {"frequency_cm-1": 230, "symmetry": "A′", "area_percent_of_strongest": 2, "kinetic_energy_and_motion": "N 41%, S 34%, P 18%"}, {"frequency_cm-1": 247, "symmetry": "A″", "area_percent_of_strongest": 2, "kinetic_energy_and_motion": "N 60%, P 34%"}, {"frequency_cm-1": 257, "symmetry": "A′", "area_percent_of_strongest": 24, "kinetic_energy_and_motion": "N 42%, P 29%, S 23%"}, {"frequency_cm-1": 270, "symmetry": "A″", "area_percent_of_strongest": 3, "kinetic_energy_and_motion": "N 56%, P 34%"}, {"frequency_cm-1": 286, "symmetry": "A′", "area_percent_of_strongest": 37, "kinetic_energy_and_motion": "S 43%, In 34%, N 19%"}, {"frequency_cm-1": 293, "symmetry": "A″", "area_percent_of_strongest": "<1", "kinetic_energy_and_motion": "P 75%, N 24%"}, {"frequency_cm-1": 338, "symmetry": "A′", "area_percent_of_strongest": 2, "kinetic_energy_and_motion": "N 81%, P 18%"}, {"frequency_cm-1": 352, "symmetry": "A″", "area_percent_of_strongest": "<1", "kinetic_energy_and_motion": "N 75%, P 22%"}, {"frequency_cm-1": 355, "symmetry": "A″", "area_percent_of_strongest": "<1", "kinetic_energy_and_motion": "N 74%, P 23%"}, {"frequency_cm-1": 369, "symmetry": "A″", "area_percent_of_strongest": 1, "kinetic_energy_and_motion": "N 41%, S 41%"}, {"frequency_cm-1": 379, "symmetry": "A′", "area_percent_of_strongest": 1, "kinetic_energy_and_motion": "N 92%"}, {"frequency_cm-1": 384, "symmetry": "A′", "area_percent_of_strongest": 1, "kinetic_energy_and_motion": "N 91%"}, {"frequency_cm-1": 393, "symmetry": "A″", "area_percent_of_strongest": 1, "kinetic_energy_and_motion": "N 68%, P 21%"}, {"frequency_cm-1": 402, "symmetry": "A′", "area_percent_of_strongest": "<1", "kinetic_energy_and_motion": "N 86%"}, {"frequency_cm-1": 422, "symmetry": "A′", "area_percent_of_strongest": 3, "kinetic_energy_and_motion": "N 89%"}, {"frequency_cm-1": 430, "symmetry": "A″", "area_percent_of_strongest": 3, "kinetic_energy_and_motion": "N 49%, S 29%, P 17%"}, {"frequency_cm-1": 475, "symmetry": "A′", "area_percent_of_strongest": 6, "kinetic_energy_and_motion": "N 71%, P 28%"}, {"frequency_cm-1": 483, "symmetry": "A′", "area_percent_of_strongest": 2, "kinetic_energy_and_motion": "P 50%, N 49%"}, {"frequency_cm-1": 487, "symmetry": "A″", "area_percent_of_strongest": "<1", "kinetic_energy_and_motion": "P 55%, N 44%"}, {"frequency_cm-1": 499, "symmetry": "A″", "area_percent_of_strongest": 5, "kinetic_energy_and_motion": "N 52%, P 45%"}, {"frequency_cm-1": 508, "symmetry": "A′", "area_percent_of_strongest": 25, "kinetic_energy_and_motion": "N 71%, P 28%"}, {"frequency_cm-1": 517, "symmetry": "A″", "area_percent_of_strongest": 8, "kinetic_energy_and_motion": "P 55%, N 43%"}, {"frequency_cm-1": 533, "symmetry": "A′", "area_percent_of_strongest": 2, "kinetic_energy_and_motion": "N 66%, P 33%"}, {"frequency_cm-1": 556, "symmetry": "A′", "area_percent_of_strongest": "<1", "kinetic_energy_and_motion": "P 50%, N 48%"}, {"frequency_cm-1": 566, "symmetry": "A″", "area_percent_of_strongest": "<1", "kinetic_energy_and_motion": "N 52%, P 46%"}, {"frequency_cm-1": 602, "symmetry": "A′", "area_percent_of_strongest": "<1", "kinetic_energy_and_motion": "N 70%, P 30%"}, {"frequency_cm-1": 608, "symmetry": "A″", "area_percent_of_strongest": "<1", "kinetic_energy_and_motion": "N 56%, P 43%"}, {"frequency_cm-1": 643, "symmetry": "A′", "area_percent_of_strongest": 2, "kinetic_energy_and_motion": "P 51%, N 48%"}, {"frequency_cm-1": 644, "symmetry": "A″", "area_percent_of_strongest": "<1", "kinetic_energy_and_motion": "P 53%, N 46%"}, {"frequency_cm-1": 656, "symmetry": "A′", "area_percent_of_strongest": 2, "kinetic_energy_and_motion": "N 55%, P 45%"}, {"frequency_cm-1": 660, "symmetry": "A″", "area_percent_of_strongest": "<1", "kinetic_energy_and_motion": "N 58%, P 42%"}, {"frequency_cm-1": 668, "symmetry": "A′", "area_percent_of_strongest": "<1", "kinetic_energy_and_motion": "N 81%, P 17%"}, {"frequency_cm-1": 695, "symmetry": "A″", "area_percent_of_strongest": 1, "kinetic_energy_and_motion": "N 83%, P 16%"}, {"frequency_cm-1": 750, "symmetry": "A″", "area_percent_of_strongest": 2, "kinetic_energy_and_motion": "P 56%, N 43%; stretches P–N"}, {"frequency_cm-1": 755, "symmetry": "A′", "area_percent_of_strongest": 10, "kinetic_energy_and_motion": "P 63%, N 37%; stretches P–N"}, {"frequency_cm-1": 777, "symmetry": "A′", "area_percent_of_strongest": 5, "kinetic_energy_and_motion": "P 68%, N 32%; stretches P–N"}, {"frequency_cm-1": 793, "symmetry": "A′", "area_percent_of_strongest": 3, "kinetic_energy_and_motion": "P 72%, N 28%; stretches P–N"}, {"frequency_cm-1": 822, "symmetry": "A′", "area_percent_of_strongest": 13, "kinetic_energy_and_motion": "P 61%, N 39%; stretches P–N"}, {"frequency_cm-1": 828, "symmetry": "A″", "area_percent_of_strongest": 4, "kinetic_energy_and_motion": "P 58%, N 42%; stretches P–N"}, {"frequency_cm-1": 926, "symmetry": "A″", "area_percent_of_strongest": "<1", "kinetic_energy_and_motion": "N 82%, P 18%; stretches P–N"}, {"frequency_cm-1": 949, "symmetry": "A′", "area_percent_of_strongest": "<1", "kinetic_energy_and_motion": "N 86%; stretches P–N"}, {"frequency_cm-1": 985, "symmetry": "A′", "area_percent_of_strongest": 2, "kinetic_energy_and_motion": "N 85%, P 15%; stretches P–N"}, {"frequency_cm-1": 989, "symmetry": "A″", "area_percent_of_strongest": "<1", "kinetic_energy_and_motion": "N 86%; stretches P–N"}, {"frequency_cm-1": 1020, "symmetry": "A′", "area_percent_of_strongest": "<1", "kinetic_energy_and_motion": "N 85%, P 15%; stretches P–N"}, {"frequency_cm-1": 1042, "symmetry": "A″", "area_percent_of_strongest": "<1", "kinetic_energy_and_motion": "N 85%; stretches P–N"}, {"frequency_cm-1": 1080, "symmetry": "A″", "area_percent_of_strongest": "<1", "kinetic_energy_and_motion": "N 83%, P 17%; stretches P–N"}, {"frequency_cm-1": 1136, "symmetry": "A′", "area_percent_of_strongest": "<1", "kinetic_energy_and_motion": "N 86%; stretches P–N"}, {"frequency_cm-1": 1156, "symmetry": "A″", "area_percent_of_strongest": "<1", "kinetic_energy_and_motion": "N 85%; stretches P–N"}, {"frequency_cm-1": 1180, "symmetry": "A″", "area_percent_of_strongest": "<1", "kinetic_energy_and_motion": "N 86%; stretches P–N"}, {"frequency_cm-1": 1200, "symmetry": "A′", "area_percent_of_strongest": "<1", "kinetic_energy_and_motion": "N 87%; stretches P–N"}, {"frequency_cm-1": 1259, "symmetry": "A″", "area_percent_of_strongest": "<1", "kinetic_energy_and_motion": "N 87%; stretches P–N"}], "optical_modes_by_where_symmetry_allows_them": {"Raman and infrared": "35A′ + 31A″"}, "mean_electronic_permittivity": 5.52}, "ground_state": {"method": "r²SCAN", "program": "dft", "energy_above_hull_meV_per_atom": 80, "magnetic_order": "none"}, "notes_on_the_results": {"notes": ["A spectrum might not resolve the strongest and the line at 94.0 cm⁻¹. As one line, they would have an efficiency of 2302 × 10⁻⁹ per cm and steradian, but only vibrations that symmetry makes equal count as one line here.", "In the vibration at 95 cm⁻¹, with the largest move of an atom taken as 0.1 Å, the first-order changes of length include −0.02 to +0.03 Å for In–N (2.13 to 2.50 Å long, and changing most at 2.21).", "For the three strongest lines, the sites with at least 15% of the kinetic energy are: In3 (54%) and S (18%) in the A′ line at 95 cm⁻¹; In1 (47%) and In2 (31%) in the A′ line at 94 cm⁻¹; S (43%) and In3 (34%) in the A′ line at 286 cm⁻¹. An element's sites are numbered in the structure's order.", "With a least direct gap of only 1.23 eV in r²SCAN, the Raman strengths are rough, and in our test a gap of 1.2 eV gave ZnO the wrong strongest line. They grow fast as a gap narrows, so any error in the gap shows in them, and a laser of 2.33 eV that is near the real gap, or above it, gives other strengths, by resonance.", "Polar modes are given at their transverse frequencies, with only the Raman area that is scattered within about 15 cm⁻¹ of those. Their longitudinal and oblique waves scatter at other frequencies, up to 1265 cm⁻¹, and are left out of the lines, the total and the shares.", "The remaining notes are on the crystal's structure and ground state.", "At its size, the gap in r²SCAN is typically 20 to 40% too narrow, by our tests, and can be under half the real one."]}, "run_times": {"this_property": ["r²SCAN DFPT Γ-point phonons, permittivity and Born charges with their ground state (23 atoms, 72 k-points, further k-points of its own for the field's response): 84 s on 16 vCPUs (AMD EPYC).", "r²SCAN DFPT Raman tensors and χ⁽²⁾ with their ground state (23 atoms, 3×3×3 k-mesh, further k-points of its own for the field's response): 4.6 min on 16 vCPUs (AMD EPYC).", "Together these used 96 vCPU-minutes."]}}